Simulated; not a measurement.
{"series": "Adsorption of compounds of Al on fluorinated monoclinic HfO₂(001), with 7.6 bridging F per nm²", "what_changes": "the ligands", "about": "These values are gathered from the members' own records, and the series may have further members that aren't given here. A pair of members is compared in the methods that have both. The methods disagree on it if two put it in opposite orders, each by more than any stated margin, and it's otherwise too close to tell if one is within that margin. Signs are counted likewise. A percentage is null where the mean size is within the margin. Agreement between methods doesn't show that they're right.", "quantities": [{"quantity": "adsorption energy, in eV", "methods_and_checks": ["Plane-wave PAW DFT, with one adsorbate in a periodic slab's cell. A learned potential proposed the poses, r²SCAN+rVV10 relaxed the best, and the other functionals took its lowest structure, which they relaxed again on metals and left as it was elsewhere, so another form may be lower in them. Each value is for the lowest structure found in which the adsorbate stays whole, counted from the clean slab and the free adsorbate, and is negative for binding. A member that reacted in every start, or in effect in its lowest structure, is missing. Reactions weren't searched for and no barrier was calculated, so a member with no remark on a lower product may be only metastable too. Members can also differ in their cell, as each one's coverage shows, and unlike surfaces in their slab's thickness and in how fully they're ended."], "members": [{"member": "AlCl3", "note": "0.9 per nm²; Al bonded to the surface's O at 1.77 Å; counted from a metastable form of the clean slab; counted from the monomer, though its vapour can be largely dimers; its class is unchecked against measurements", "r²SCAN+rVV10": -2.41, "rev-vdW-DF2": -2.02, "RPBE-D3": -1.72, "HSE06-D3": -2.52, "ωB97M-V": -2.48}, {"member": "AlMe2Cl", "note": "0.9 per nm²; Cl bonded to the surface's Hf at 2.60 Å; counted from a metastable form of the clean slab; counted from the monomer, though its vapour can be largely dimers; its class is unchecked against measurements", "r²SCAN+rVV10": -2.15, "rev-vdW-DF2": -1.82, "RPBE-D3": -1.63, "HSE06-D3": -2.24, "ωB97M-V": -2.2}, {"member": "AlMe3", "note": "0.9 per nm²; C bonded to the surface's Hf at 2.45 Å; counted from a metastable form of the clean slab; counted from the monomer, though its vapour can be largely dimers; its class is unchecked against measurements", "r²SCAN+rVV10": -1.77, "rev-vdW-DF2": -1.41, "RPBE-D3": -1.27, "HSE06-D3": -1.84, "ωB97M-V": -1.79}, {"member": "AlMe2(OiPr)", "note": "0.9 per nm²; O bonded to the surface's Hf at 2.11 Å; counted from a metastable form of the clean slab; counted from the monomer, though its vapour can be largely dimers; its class is unchecked against measurements", "r²SCAN+rVV10": -2.96, "rev-vdW-DF2": -2.52, "RPBE-D3": -2.34, "HSE06-D3": -3.02, "ωB97M-V": -3.03}, {"member": "AlEt3", "note": "0.9 per nm²; Al bonded to the surface's O at 1.85 Å; counted from a metastable form of the clean slab; counted from the monomer, though its vapour can be largely dimers; its class is unchecked against measurements", "r²SCAN+rVV10": -2.09, "rev-vdW-DF2": -1.65, "RPBE-D3": -1.5, "HSE06-D3": -2.16, "ωB97M-V": -2.13}], "agreement": {"margin": 0.05, "all methods": {"on_each_member's_sign": {"agree": 5, "disagree": 0}, "on_each_pair's_order": {"agree": 10, "disagree": 0}}, "rev-vdW-DF2 against r²SCAN+rVV10": {"on_each_member's_sign": {"agree": 5, "disagree": 0}, "on_each_pair's_order": {"agree": 10, "disagree": 0}, "mean_difference": 0.392, "mean_absolute_difference_as_percent_of_the_mean_size": 17.2, "mean_absolute_difference_in_changes_between_members_as_percent_of_their_mean_size": 11.1}, "RPBE-D3 against r²SCAN+rVV10": {"on_each_member's_sign": {"agree": 5, "disagree": 0}, "on_each_pair's_order": {"agree": 10, "disagree": 0}, "mean_difference": 0.584, "mean_absolute_difference_as_percent_of_the_mean_size": 25.7, "mean_absolute_difference_in_changes_between_members_as_percent_of_their_mean_size": 17.8}, "HSE06-D3 against r²SCAN+rVV10": {"on_each_member's_sign": {"agree": 5, "disagree": 0}, "on_each_pair's_order": {"agree": 10, "disagree": 0}, "mean_difference": -0.08, "mean_absolute_difference_as_percent_of_the_mean_size": 3.5, "mean_absolute_difference_in_changes_between_members_as_percent_of_their_mean_size": 4.4}, "ωB97M-V against r²SCAN+rVV10": {"on_each_member's_sign": {"agree": 5, "disagree": 0}, "on_each_pair's_order": {"agree": 10, "disagree": 0}, "mean_difference": -0.05, "mean_absolute_difference_as_percent_of_the_mean_size": 2.2, "mean_absolute_difference_in_changes_between_members_as_percent_of_their_mean_size": 4.8}}}]}